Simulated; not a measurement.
{"material": "P2₁3 PdGa(100) on Pmc2₁ AlGaN₂(010) [wurtzite (10-10)]", "family": "metals on semiconductors and insulators", "design": {"substrate": "AlGaN2", "film": "PdGa", "fit": 1}, "method": "One abrupt interface between two stoichiometric slabs in vacuum, at 0 K, with the film strained to the substrate. Indices are on the axes of each space group's standard setting. Each crystal was relaxed beforehand in r²SCAN+rVV10 in VASP. The learned potential PET-MAD ranked its faces and endings, and with D3 chose the arrangement, and but for magnetic metals and some other magnets set the film's thinning and inner displacements and each slab's far face, which DFT holds as they are. r²SCAN+rVV10 in our DFT code (PAW, 480 eV, dipole correction) relaxed up to 6 Å on each side of the interface, and the same atoms of each slab alone, for up to three pairs of endings. The values are those of the pair with the highest work of separation less the cost of its two cuts, which is the potential's less what the bare slabs gain in DFT. Band edges are those of the unstrained bulk crystals in HSE06, plus any spin–orbit shift from r²SCAN in VASP, lined up by the atoms' potentials in each slab's middle, and followed to the interface along any field there.", "check_against_measurements": {"summary": "The barriers were compared with published measurements on 249 pairs, whatever face was measured and with a pair's two barriers related by its measured gap, and were 0.45 eV off for electrons and 0.53 for holes (root mean square), with the largest misses on wide gaps. Their differences between two substrates under one metal beat predicting none, though for electrons only narrowly without the gaps of over 5 eV, but those between two metals on one substrate didn't: they were 0.44 eV off against 0.38, though 70% of those measured at 0.2 eV or more had the right sign. The works were compared with those of 62 pairs, mostly from liquid drops on ceramics or glass and then raised by 28% (the median by which the solid metals' calculated surface energies exceed their liquids' measured surface tensions), and were 0.76 J/m² too high on average, most of all on nitrides, SiC and diamond, and their differences were worse than predicting none (1.04 against 0.54 J/m²). The dipole is unchecked. Where two metals' barriers were calculated to differ by 0.65 eV or more, the measured difference was typically a third of that, so a ranking of metals is the calculation's, and may not hold in real contacts. The 25 electron barriers that were calculated at 0.6 eV or less, with 1.5 eV or more for holes, were 0.5 eV too low on average. About a fifth of the library was added after this comparison: most of its magnets, ordered alloys and semimetals, every crystal of over 24 atoms, and those with Pr, Nd or a noble gas. Eleven electron barriers with those metals, seven of them Cr's, were then 0.77 eV off, or 0.43 without Cr on BN, which was 2.2 eV too low. Three more were stopped unfinished.", "properties": {"electron barrier": {"bar": "missed, with an error in a change of substrate of 0.63 eV, against a bar of 0.40 and 1.31 for predicting no change", "least_change_taken_as_resolved": "0.65 eV"}, "hole barrier": {"bar": "missed, with an error in a change of substrate of 0.80 eV, against a bar of 0.40 and 1.71 for predicting no change", "least_change_taken_as_resolved": "0.8 eV"}}, "failed": {"a barrier's change between two metals on one substrate": "an error of 0.44 eV, against a bar of 0.40 and 0.38 for predicting no change", "work of separation": "an error in a change of 1.04 J/m², against a bar of 0.45 and 0.54 for predicting no change"}}, "known_limit": "Against measurements of liquid metals on crystals with a gap, this method's works of separation did worse than predicting no change. They are those of ideal, clean faces, and can be many times the measured ones, above all on diamond, SiC and nitrides.", "warnings": ["Under this face, AlGaN₂'s ordered cell has planes with unlike shares of Ga and Al, where a random alloy's are alike. So its bare levels and the values belong to this ordering and ending, and needn't be the alloy's.", "AlGaN₂ is a small ordered cell, which stands for a crystal whose mixed atoms are usually disordered. Its gap and band edges may differ from a random one's by a few tenths of an eV.", "Nothing tests how far the two crystals would react in time, or whether this interface could be grown. Other faces, endings or oxygen contents can give very different values."], "substrate": {"formula": "AlGaN2", "space_group": "Pmc2_1", "lattice_lengths_A": [3.141, 5.435, 5.088], "face": "(010)", "cells_in_the_ending": 1, "outer_planes_before_relaxing": "GaN, AlN at 0.9 Å, AlN at 2.7 Å", "on_the_relaxed_bare_face": "each element's outermost atom lies at a depth of 0.0 Å for N, 0.2 Å for Ga and 0.8 Å for Al", "hse06_gap_eV": 4.39, "r2scan_rvv10_gap_without_spin_orbit_coupling_eV": 3.55, "spin_orbit_coupling_included": true, "bare_ionisation_energy_eV": 6.84, "bare_electron_affinity_eV": 2.45}, "film": {"formula": "PdGa", "space_group": "P2_13", "lattice_lengths_A": [4.889, 4.889, 4.889], "face": "(100)", "cells_in_the_ending": 1, "outer_planes_before_relaxing": "PdGa, PdGa at 1.0 Å, PdGa at 2.5 Å", "on_the_relaxed_bare_face": "each element's outermost atom lies at a depth of 0.0 Å for Ga and 0.0 Å for Pd", "note": "The lattice lengths are the unstrained crystal's, and the bare levels the strained film's.", "bare_work_function_eV": 4.57}, "fit": "2 cells of PdGa(100) on 3 of AlGaN₂(010), with [010] along [001], in 47.9 Å² and 136 atoms; the film is strained by +4.1% and −3.6% in the plane and +0.1% along its normal", "values": {"electron_barrier_eV": 2.19, "hole_barrier_eV": 2.2, "work_of_separation_J_per_m2": 2.07, "shortest_distance_across_A": 1.97, "interface_dipole_eV": -0.06}, "standard_errors": {}, "definitions": {"electron_barrier_eV": "The substrate's conduction edge less the Fermi level.", "hole_barrier_eV": "The Fermi level less the substrate's valence edge.", "work_of_separation_J_per_m2": "The energy to part the interface into two relaxed slabs, with the film still strained.", "shortest_distance_across_A": "The shortest distance between an atom of the substrate and one of the film.", "interface_dipole_eV": "How far joining raises the film's levels against the substrate's, from where a common vacuum level puts them."}, "search": ["the learned potential PET-MAD, with D3's dispersion, relaxed 32 placings, and has a work of separation of 2.25 J/m² for this one", "AlGaN₂ ends, before relaxing and in one cell of its face, in GaN, AlN at 0.9 Å, AlN at 2.7 Å", "PdGa ends, before relaxing and in one cell of its face, in PdGa, PdGa at 1.0 Å, PdGa at 2.5 Å", "AlGaN₂'s indices are on its ordered cell's axes, and its (010) is the (10-10) face of its parent wurtzite", "PdGa is chiral, and the search may have laid it in either hand"], "other_endings": [], "bonding": "shortest distance across 1.97 Å (Ga–N, the film's atom first); contacts within 1.17 times their covalent radii and 0.7 Å of both atoms' shortest: Ga–N 4.2 per nm² at 1.97–1.98 Å, Pd–N 2.1 per nm² at 2.29 Å, Pd–Ga 10.4 per nm² at 2.63–2.91 Å, Ga–Ga 2.1 per nm² at 2.78 Å, Pd–Al 2.1 per nm² at 3.01 Å", "structure": {"cell_A": [[0.0, 5.088, 0.0], [-9.424, 0.0, 0.0], [0.0, 0.0, 46.08]], "symbols": "Ga N Al N N Al N Ga Ga N Al N N Al N Ga Ga N Al N N Al N Ga Ga N Al N N Al N Ga Ga N Al N N Al N Ga Ga N Al N N Al N Ga Ga N Al N N Al N Ga Ga N Al N N Al N Ga Ga N Al N N Al N Ga Ga N Al N N Al N Ga Ga N Al N N Al N Ga Ga N Al N N Al N Ga Pd Ga Ga Pd Pd Ga Ga Pd Pd Ga Ga Pd Pd Ga Ga Pd Pd Ga Ga Pd Pd Ga Ga Pd Pd Ga Ga Pd Pd Ga Ga Pd Pd Ga Ga Pd Pd Ga Ga Pd", "substrate_atoms": 96, "positions_from_the_learned_potential_A": [[-6.28, 0.17, 7.16], [-6.28, 1.96, 6.95], [-4.71, 2.53, 7.71], [-4.71, 4.42, 7.82], [-4.71, 1.89, 9.56], [-4.71, 0.01, 9.64], [-6.28, 4.5, 10.46], [-6.28, 2.53, 10.48], [-6.28, 0.0, 12.32], [-6.28, 1.96, 12.35], [-4.71, 2.54, 13.22], [-4.71, 4.43, 13.26], [-4.71, 1.89, 14.99], [-4.71, 0.0, 15.03], [-6.28, 4.51, 15.9], [-6.28, 2.55, 15.93], [-6.28, 0.0, 17.76], [-6.28, 1.96, 17.79], [-4.71, 2.54, 18.66], [-4.71, 4.43, 18.7], [-4.71, 1.89, 20.42], [-4.71, 0.0, 20.46], [-6.28, 4.51, 21.33], [-6.28, 2.55, 21.36], [-6.28, 0.01, 23.17], [-6.28, 1.96, 23.22], [-4.7, 2.55, 24.07], [-4.71, 4.44, 24.09], [-4.7, 1.88, 25.84], [-4.74, 5.09, 25.83], [-6.28, 4.49, 26.69], [-6.29, 2.55, 26.73], [-3.14, 0.17, 7.16], [-3.14, 1.96, 6.95], [-1.57, 2.53, 7.71], [-1.57, 4.42, 7.82], [-1.57, 1.89, 9.56], [-1.57, 0.01, 9.64], [-3.14, 4.5, 10.46], [-3.14, 2.53, 10.48], [-3.14, 0.0, 12.32], [-3.14, 1.96, 12.35], [-1.57, 2.54, 13.22], [-1.57, 4.43, 13.26], [-1.57, 1.89, 14.99], [-1.57, 0.0, 15.03], [-3.14, 4.51, 15.9], [-3.14, 2.55, 15.93], [-3.14, 0.0, 17.76], [-3.14, 1.96, 17.79], [-1.57, 2.54, 18.66], [-1.57, 4.43, 18.7], [-1.57, 1.89, 20.42], [-1.57, 0.0, 20.46], [-3.14, 4.51, 21.33], [-3.14, 2.55, 21.36], [-3.13, 0.0, 23.18], [-3.13, 1.96, 23.23], [-1.57, 2.55, 24.12], [-1.57, 4.44, 24.17], [-1.57, 1.9, 25.92], [-1.57, 5.08, 25.95], [-3.19, 4.48, 26.73], [-3.17, 2.52, 26.85], [-0.0, 0.17, 7.16], [-9.42, 1.96, 6.95], [-7.85, 2.53, 7.71], [-7.85, 4.42, 7.82], [-7.85, 1.89, 9.56], [-7.85, 0.01, 9.64], [-0.0, 4.5, 10.46], [-0.0, 2.53, 10.48], [0.0, 0.0, 12.32], [0.0, 1.96, 12.35], [-7.85, 2.54, 13.22], [-7.85, 4.43, 13.26], [-7.85, 1.89, 14.99], [-7.85, 0.0, 15.03], [0.0, 4.51, 15.9], [0.0, 2.55, 15.93], [0.0, 0.0, 17.76], [0.0, 1.96, 17.79], [-7.85, 2.54, 18.66], [-7.85, 4.43, 18.7], [-7.85, 1.89, 20.42], [-7.85, 0.0, 20.46], [0.0, 4.51, 21.33], [0.0, 2.55, 21.36], [-0.02, 0.0, 23.18], [-0.01, 1.96, 23.23], [-7.86, 2.56, 24.07], [-7.86, 4.44, 24.09], [-7.87, 1.89, 25.84], [-7.83, 0.01, 25.84], [-9.37, 4.5, 26.76], [-9.39, 2.53, 26.86], [-8.48, 2.32, 39.08], [-1.38, 3.29, 39.13], [-8.55, 4.87, 38.54], [-1.47, 0.78, 38.25], [-2.43, 3.36, 36.74], [-0.05, 2.31, 36.75], [-2.41, 0.73, 35.89], [-0.08, 4.82, 35.82], [-8.55, 2.26, 34.4], [-1.52, 3.28, 34.33], [-8.57, 4.84, 33.47], [-1.47, 0.79, 33.43], [-2.46, 3.32, 31.97], [-0.04, 2.32, 31.9], [-2.47, 0.79, 31.11], [-0.07, 4.85, 31.03], [-8.57, 2.33, 29.43], [-1.55, 3.38, 29.53], [-8.67, 4.85, 28.57], [-1.48, 0.94, 28.81], [-3.76, 2.32, 39.08], [-6.1, 3.29, 39.13], [-3.84, 4.87, 38.54], [-6.18, 0.78, 38.25], [-7.14, 3.36, 36.74], [-4.77, 2.31, 36.75], [-7.12, 0.73, 35.89], [-4.79, 4.82, 35.82], [-3.83, 2.26, 34.4], [-6.23, 3.28, 34.33], [-3.88, 4.84, 33.46], [-6.19, 0.79, 33.39], [-7.16, 3.34, 31.93], [-4.77, 2.3, 31.88], [-7.11, 0.79, 31.0], [-4.79, 4.78, 30.94], [-3.87, 2.31, 29.4], [-6.24, 3.23, 29.4], [-3.73, 4.89, 28.57], [-6.24, 0.66, 28.6]], "relaxed_positions_A": [[-6.28, 0.17, 7.16], [-6.28, 1.96, 6.95], [-4.71, 2.53, 7.71], [-4.71, 4.42, 7.82], [-4.71, 1.89, 9.56], [-4.71, 0.01, 9.64], [-6.28, 4.5, 10.46], [-6.28, 2.53, 10.48], [-6.28, 0.0, 12.32], [-6.28, 1.96, 12.35], [-4.71, 2.54, 13.22], [-4.71, 4.43, 13.26], [-4.71, 1.89, 14.99], [-4.71, 0.0, 15.03], [-6.28, 4.51, 15.9], [-6.28, 2.55, 15.93], [-6.28, 0.0, 17.76], [-6.28, 1.96, 17.79], [-4.71, 2.54, 18.66], [-4.71, 4.43, 18.7], [-4.71, 1.89, 20.42], [-4.71, 0.0, 20.46], [-6.28, 4.51, 21.33], [-6.28, 2.55, 21.36], [-6.28, 0.0, 23.17], [-6.28, 1.96, 23.22], [-4.7, 2.54, 24.08], [-4.7, 4.43, 24.08], [-4.69, 1.87, 25.84], [-4.73, 5.07, 25.84], [-6.27, 4.47, 26.69], [-6.28, 2.54, 26.75], [-3.14, 0.17, 7.16], [-3.14, 1.96, 6.95], [-1.57, 2.53, 7.71], [-1.57, 4.42, 7.82], [-1.57, 1.89, 9.56], [-1.57, 0.01, 9.64], [-3.14, 4.5, 10.46], [-3.14, 2.53, 10.48], [-3.14, 0.0, 12.32], [-3.14, 1.96, 12.35], [-1.57, 2.54, 13.22], [-1.57, 4.43, 13.26], [-1.57, 1.89, 14.99], [-1.57, 0.0, 15.03], [-3.14, 4.51, 15.9], [-3.14, 2.55, 15.93], [-3.14, 0.0, 17.76], [-3.14, 1.96, 17.79], [-1.57, 2.54, 18.66], [-1.57, 4.43, 18.7], [-1.57, 1.89, 20.42], [-1.57, 0.0, 20.46], [-3.14, 4.51, 21.33], [-3.14, 2.55, 21.36], [-3.12, 0.0, 23.19], [-3.12, 1.96, 23.22], [-1.56, 2.54, 24.12], [-1.56, 4.44, 24.16], [-1.56, 1.88, 25.92], [-1.56, 5.07, 25.95], [-3.19, 4.47, 26.74], [-3.16, 2.5, 26.89], [-0.0, 0.17, 7.16], [-9.42, 1.96, 6.95], [-7.85, 2.53, 7.71], [-7.85, 4.42, 7.82], [-7.85, 1.89, 9.56], [-7.85, 0.01, 9.64], [-0.0, 4.5, 10.46], [-0.0, 2.53, 10.48], [0.0, 0.0, 12.32], [0.0, 1.96, 12.35], [-7.85, 2.54, 13.22], [-7.85, 4.43, 13.26], [-7.85, 1.89, 14.99], [-7.85, 0.0, 15.03], [0.0, 4.51, 15.9], [0.0, 2.55, 15.93], [0.0, 0.0, 17.76], [0.0, 1.96, 17.79], [-7.85, 2.54, 18.66], [-7.85, 4.43, 18.7], [-7.85, 1.89, 20.42], [-7.85, 0.0, 20.46], [0.0, 4.51, 21.33], [0.0, 2.55, 21.36], [-0.01, 0.0, 23.19], [-0.01, 1.96, 23.22], [-7.86, 2.55, 24.07], [-7.85, 4.43, 24.08], [-7.86, 1.87, 25.83], [-7.82, -0.01, 25.84], [-9.36, 4.47, 26.74], [-9.38, 2.51, 26.89], [-8.52, 2.34, 39.12], [-1.43, 3.3, 39.17], [-8.6, 4.89, 38.58], [-1.51, 0.8, 38.29], [-2.48, 3.38, 36.78], [-0.1, 2.33, 36.79], [-2.45, 0.75, 35.93], [-0.13, 4.84, 35.85], [-8.59, 2.28, 34.44], [-1.57, 3.3, 34.37], [-8.62, 4.89, 33.48], [-1.51, 0.84, 33.44], [-2.5, 3.37, 32.02], [-0.07, 2.35, 31.94], [-2.48, 0.81, 31.11], [-0.12, 4.86, 31.02], [-8.58, 2.32, 29.46], [-1.58, 3.39, 29.58], [-8.73, 4.87, 28.58], [-1.52, 1.02, 28.78], [-3.81, 2.34, 39.12], [-6.14, 3.3, 39.17], [-3.89, 4.89, 38.58], [-6.22, 0.8, 38.29], [-7.19, 3.38, 36.78], [-4.81, 2.33, 36.79], [-7.17, 0.75, 35.93], [-4.84, 4.84, 35.85], [-3.88, 2.28, 34.44], [-6.28, 3.3, 34.37], [-3.94, 4.88, 33.47], [-6.23, 0.83, 33.42], [-7.2, 3.4, 31.97], [-4.8, 2.32, 31.91], [-7.13, 0.81, 31.02], [-4.82, 4.78, 30.91], [-3.87, 2.32, 29.45], [-6.26, 3.19, 29.44], [-3.74, 4.9, 28.58], [-6.27, 0.66, 28.59]], "largest_force_eV_per_A": 0.067}, "run_times": ["structure search with the learned potential PET-MAD and D3 (136 atoms): 248 s on 16 vCPUs (Intel Xeon).", "r²SCAN+rVV10 potentials and edges of a bulk crystal in our DFT code (8 atoms): 5 s on 16 vCPUs (AMD EPYC).", "HSE06 band edges of a bulk crystal in our DFT code (8 atoms): 7 s on 16 vCPUs (AMD EPYC).", "r²SCAN+rVV10 relaxation of a slab in our DFT code, 3 runs (40 to 136 atoms): 78 to 720 s each on 16 vCPUs (Intel Xeon).", "r²SCAN+rVV10 single point of a slab in our DFT code, 3 runs (40 to 136 atoms): 76 to 441 s each on 16 vCPUs (Intel Xeon)."]}